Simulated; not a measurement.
{"series": "Adsorption of Cl on bare Al₂O₃", "what_changes": "its form and face", "about": "These values are gathered from the members' own records, and the series may have further members that aren't given here. A pair of members is compared in the methods that have both. The methods disagree on it if two put it in opposite orders, each by more than any stated margin, and it's otherwise too close to tell if one is within that margin. Signs are counted likewise. A percentage is null where the mean size is within the margin. Agreement between methods doesn't show that they're right.", "quantities": [{"quantity": "adsorption energy, in eV", "methods_and_checks": ["Plane-wave PAW DFT, with one adsorbate in a periodic slab's cell. A learned potential proposed the poses, r²SCAN+rVV10 relaxed the best, and the other functionals took its lowest structure, which they relaxed again on metals and left as it was elsewhere, so another form may be lower in them. Each value is for the lowest structure found in which the adsorbate stays whole, counted from the clean slab and the free adsorbate, and is negative for binding. A member that reacted in every start, or in effect in its lowest structure, is missing. Reactions weren't searched for and no barrier was calculated, so a member with no remark on a lower product may be only metastable too. Members can also differ in their cell, as each one's coverage shows, and unlike surfaces in their slab's thickness and in how fully they're ended."], "members": [{"member": "bare α-Al₂O₃(0001)", "note": "0.7 per nm²; Cl bonded to the surface's Al at 2.13 Å; its class is unchecked against measurements; its own record has a doubt", "r²SCAN+rVV10": -1.9, "rev-vdW-DF2": -1.99, "RPBE-D3": -1.96, "HSE06-D3": -1.5}, {"member": "bare α-Al₂O₃(1-102)", "note": "0.8 per nm²; Cl bonded to the surface's Al at 2.35 Å; its class is unchecked against measurements", "r²SCAN+rVV10": -1.53, "rev-vdW-DF2": -1.58, "RPBE-D3": -1.47, "HSE06-D3": -1.3, "ωB97M-V": -1.05}, {"member": "bare amorphous Al₂O₃", "note": "0.9 per nm²; Cl bonded to the surface's Al at 2.15 Å; its class is unchecked against measurements", "r²SCAN+rVV10": -1.81, "rev-vdW-DF2": -1.73, "RPBE-D3": -1.66, "HSE06-D3": -1.63, "ωB97M-V": -1.34}], "agreement": {"margin": 0.05, "all methods": {"on_each_member's_sign": {"agree": 3, "disagree": 0}, "on_each_pair's_order": {"agree": 2, "disagree": 1}}, "rev-vdW-DF2 against r²SCAN+rVV10": {"on_each_member's_sign": {"agree": 3, "disagree": 0}, "on_each_pair's_order": {"agree": 3, "disagree": 0}, "mean_difference": -0.02, "mean_absolute_difference_as_percent_of_the_mean_size": 4.2, "mean_absolute_difference_in_changes_between_members_as_percent_of_their_mean_size": 45.9}, "RPBE-D3 against r²SCAN+rVV10": {"on_each_member's_sign": {"agree": 3, "disagree": 0}, "on_each_pair's_order": {"agree": 3, "disagree": 0}, "mean_difference": 0.05, "mean_absolute_difference_as_percent_of_the_mean_size": 5.2, "mean_absolute_difference_in_changes_between_members_as_percent_of_their_mean_size": 56.8}, "HSE06-D3 against r²SCAN+rVV10": {"on_each_member's_sign": {"agree": 3, "disagree": 0}, "on_each_pair's_order": {"agree": 2, "disagree": 1}, "mean_difference": 0.27, "mean_absolute_difference_as_percent_of_the_mean_size": 15.5, "mean_absolute_difference_in_changes_between_members_as_percent_of_their_mean_size": 59.5}, "ωB97M-V against r²SCAN+rVV10": {"on_each_member's_sign": {"agree": 2, "disagree": 0}, "on_each_pair's_order": {"agree": 1, "disagree": 0}, "mean_difference": 0.475, "mean_absolute_difference_as_percent_of_the_mean_size": 28.4, "mean_absolute_difference_in_changes_between_members_as_percent_of_their_mean_size": 3.6}}}]}